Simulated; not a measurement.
{"formula": "Mg2(SeO3)F2", "space_group": "Pnma", "property": "Raman spectrum", "method": {"name": "harmonic modes at Γ, from force constants, Born charges and Raman tensors by perturbation theory in r²SCAN, with Placzek's formula for a powder's areas at 532 nm and 300 K, off resonance", "program": "The DFT code, with our own scripts for the modes, their symmetries and their areas", "known_error": "In our tests on 40 insulators, half of 110 measured Raman lines were met within 1.4%, and nine in ten within 7%; the line of largest area was the one that is measured strongest in 8 of 10 crystals (whose spectra we took from memory), and no efficiency was set against a measured one."}, "notes": ["Strongest means of largest area. Widths aren't calculated, and a narrow line may stand taller.", "Only a few kinds of bond are examined in naming a mode's motion, so it may also stretch others.", "The remaining notes are on the crystal's structure and ground state.", "The gap in r²SCAN is typically 20 to 30% too narrow, by our tests."], "values": {"lines_allowed_by_symmetry": 48, "strongest_line_cm-1": 854, "strongest_line_percent_of_area": 45, "strongest_line_efficiency_1e-9_per_cm_per_sr": 130, "total_efficiency_1e-9_per_cm_per_sr": 280, "lines": [{"frequency_cm-1": 117, "symmetry": "Ag", "area_percent_of_strongest": 5, "kinetic_energy_and_motion": "Se 74%, O 22%; shifts SeO₃ groups"}, {"frequency_cm-1": 131, "symmetry": "B2g", "area_percent_of_strongest": "<1", "kinetic_energy_and_motion": "Se 68%, O 28%; shifts SeO₃ groups"}, {"frequency_cm-1": 137, "symmetry": "B2g", "area_percent_of_strongest": 14, "kinetic_energy_and_motion": "Se 49%, O 36%; shifts SeO₃ groups"}, {"frequency_cm-1": 146, "symmetry": "Ag", "area_percent_of_strongest": 15, "kinetic_energy_and_motion": "Se 53%, O 39%; shifts SeO₃ groups"}, {"frequency_cm-1": 153, "symmetry": "B3g", "area_percent_of_strongest": 2, "kinetic_energy_and_motion": "Se 47%, O 26%, F 16%"}, {"frequency_cm-1": 169, "symmetry": "B3g", "area_percent_of_strongest": "<1", "kinetic_energy_and_motion": "F 51%, O 23%, Mg 18%"}, {"frequency_cm-1": 178, "symmetry": "B1g", "area_percent_of_strongest": "<1", "kinetic_energy_and_motion": "F 53%, O 30%"}, {"frequency_cm-1": 199, "symmetry": "B1g", "area_percent_of_strongest": "<1", "kinetic_energy_and_motion": "Se 77%, O 19%; shifts SeO₃ groups"}, {"frequency_cm-1": 200, "symmetry": "Ag", "area_percent_of_strongest": 4, "kinetic_energy_and_motion": "F 63%, O 18%"}, {"frequency_cm-1": 204, "symmetry": "B2g", "area_percent_of_strongest": "<1", "kinetic_energy_and_motion": "F 68%, O 23%"}, {"frequency_cm-1": 220, "symmetry": "Ag", "area_percent_of_strongest": 4, "kinetic_energy_and_motion": "O 56%, F 29%"}, {"frequency_cm-1": 223, "symmetry": "B1g", "area_percent_of_strongest": "<1", "kinetic_energy_and_motion": "F 53%, Mg 34%"}, {"frequency_cm-1": 238, "symmetry": "B2g", "area_percent_of_strongest": "<1", "kinetic_energy_and_motion": "O 42%, Mg 26%, Se 19%"}, {"frequency_cm-1": 238, "symmetry": "B3g", "area_percent_of_strongest": "<1", "kinetic_energy_and_motion": "O 44%, Mg 36%, Se 17%"}, {"frequency_cm-1": 239, "symmetry": "Ag", "area_percent_of_strongest": "<1", "kinetic_energy_and_motion": "Mg 54%, F 35%"}, {"frequency_cm-1": 253, "symmetry": "B1g", "area_percent_of_strongest": "<1", "kinetic_energy_and_motion": "Mg 71%, O 16%"}, {"frequency_cm-1": 262, "symmetry": "B3g", "area_percent_of_strongest": "<1", "kinetic_energy_and_motion": "F 53%, Mg 22%, O 22%"}, {"frequency_cm-1": 278, "symmetry": "B2g", "area_percent_of_strongest": "<1", "kinetic_energy_and_motion": "F 51%, Mg 24%, O 19%"}, {"frequency_cm-1": 278, "symmetry": "B1g", "area_percent_of_strongest": "<1", "kinetic_energy_and_motion": "F 66%, O 26%"}, {"frequency_cm-1": 293, "symmetry": "Ag", "area_percent_of_strongest": "<1", "kinetic_energy_and_motion": "F 68%, Mg 27%"}, {"frequency_cm-1": 299, "symmetry": "B1g", "area_percent_of_strongest": "<1", "kinetic_energy_and_motion": "Mg 56%, O 37%"}, {"frequency_cm-1": 314, "symmetry": "Ag", "area_percent_of_strongest": 2, "kinetic_energy_and_motion": "Mg 87%; stretches Mg–O"}, {"frequency_cm-1": 318, "symmetry": "B3g", "area_percent_of_strongest": "<1", "kinetic_energy_and_motion": "O 49%, F 45%"}, {"frequency_cm-1": 319, "symmetry": "B2g", "area_percent_of_strongest": "<1", "kinetic_energy_and_motion": "Mg 48%, O 26%, F 20%"}, {"frequency_cm-1": 330, "symmetry": "B1g", "area_percent_of_strongest": "<1", "kinetic_energy_and_motion": "Mg 51%, O 44%; stretches Mg–O"}, {"frequency_cm-1": 352, "symmetry": "B3g", "area_percent_of_strongest": "<1", "kinetic_energy_and_motion": "Mg 78%; stretches Mg–O"}, {"frequency_cm-1": 358, "symmetry": "B3g", "area_percent_of_strongest": "<1", "kinetic_energy_and_motion": "F 49%, O 29%, Mg 21%; stretches Mg–F"}, {"frequency_cm-1": 363, "symmetry": "B2g", "area_percent_of_strongest": "<1", "kinetic_energy_and_motion": "Mg 52%, F 34%; stretches Mg–F"}, {"frequency_cm-1": 365, "symmetry": "Ag", "area_percent_of_strongest": 3, "kinetic_energy_and_motion": "Mg 56%, O 26%"}, {"frequency_cm-1": 393, "symmetry": "B1g", "area_percent_of_strongest": "<1", "kinetic_energy_and_motion": "O 42%, Mg 35%, F 21%; stretches Mg–O and Mg–F"}, {"frequency_cm-1": 404, "symmetry": "Ag", "area_percent_of_strongest": 9, "kinetic_energy_and_motion": "O 52%, Mg 30%; bends SeO₃ groups"}, {"frequency_cm-1": 412, "symmetry": "B2g", "area_percent_of_strongest": "<1", "kinetic_energy_and_motion": "O 47%, Mg 28%, F 22%"}, {"frequency_cm-1": 417, "symmetry": "B3g", "area_percent_of_strongest": "<1", "kinetic_energy_and_motion": "Mg 85%; stretches Mg–F and Mg–O"}, {"frequency_cm-1": 423, "symmetry": "B2g", "area_percent_of_strongest": "<1", "kinetic_energy_and_motion": "Mg 78%"}, {"frequency_cm-1": 447, "symmetry": "B3g", "area_percent_of_strongest": "<1", "kinetic_energy_and_motion": "F 46%, O 39%; stretches Mg–F and Mg–O"}, {"frequency_cm-1": 456, "symmetry": "B2g", "area_percent_of_strongest": "<1", "kinetic_energy_and_motion": "F 56%, Mg 29%; stretches Mg–F"}, {"frequency_cm-1": 462, "symmetry": "B1g", "area_percent_of_strongest": "<1", "kinetic_energy_and_motion": "F 79%, Mg 18%; stretches Mg–F"}, {"frequency_cm-1": 464, "symmetry": "Ag", "area_percent_of_strongest": 1, "kinetic_energy_and_motion": "F 73%, Mg 17%; stretches Mg–F"}, {"frequency_cm-1": 498, "symmetry": "B3g", "area_percent_of_strongest": 1, "kinetic_energy_and_motion": "O 58%, F 32%; stretches Mg–O and Mg–F"}, {"frequency_cm-1": 500, "symmetry": "B1g", "area_percent_of_strongest": 2, "kinetic_energy_and_motion": "O 87%; bends SeO₃ groups"}, {"frequency_cm-1": 503, "symmetry": "Ag", "area_percent_of_strongest": 3, "kinetic_energy_and_motion": "O 87%; bends SeO₃ groups"}, {"frequency_cm-1": 518, "symmetry": "B2g", "area_percent_of_strongest": "<1", "kinetic_energy_and_motion": "O 76%; bends SeO₃ groups"}, {"frequency_cm-1": 690, "symmetry": "Ag", "area_percent_of_strongest": 21, "kinetic_energy_and_motion": "O 83%, Se 16%; stretches Se–O antisymmetrically"}, {"frequency_cm-1": 727, "symmetry": "B2g", "area_percent_of_strongest": 11, "kinetic_energy_and_motion": "O 82%; stretches Se–O"}, {"frequency_cm-1": 815, "symmetry": "B3g", "area_percent_of_strongest": 3, "kinetic_energy_and_motion": "O 84%; stretches Se–O antisymmetrically"}, {"frequency_cm-1": 854, "symmetry": "Ag", "area_percent_of_strongest": 100, "kinetic_energy_and_motion": "O 91%; stretches Se–O symmetrically"}, {"frequency_cm-1": 859, "symmetry": "B1g", "area_percent_of_strongest": 14, "kinetic_energy_and_motion": "O 84%, Se 15%; stretches Se–O antisymmetrically"}, {"frequency_cm-1": 867, "symmetry": "B2g", "area_percent_of_strongest": "<1", "kinetic_energy_and_motion": "O 88%; stretches Se–O"}], "optical_modes_by_where_symmetry_allows_them": {"Raman": "13Ag + 11B1g + 13B2g + 11B3g", "infrared": "12B1u + 10B2u + 12B3u", "neither Raman nor infrared": "11Au"}, "mean_electronic_permittivity": 2.68}, "structure": {"cell": {"a": 7.156, "b": 10.107, "c": 5.193}, "sites": [["Mg", "8d", 0.0938, 0.0629, 0.2469], ["Se", "4c", 0.3193, 0.25, 0.8477], ["O", "4c", 0.163, 0.25, 0.1027], ["O", "8d", 0.0407, 0.621, 0.4273], ["F", "8d", 0.159, 0.5417, 0.9251]], "relaxed_in": "r²SCAN", "starting_structure": "a guess, made by putting other elements into another crystal's structure, and relaxing or resizing it with learned potentials"}, "ground_state": {"method": "r²SCAN", "program": "dft", "energy_above_hull_meV_per_atom": 0, "magnetic_order": "none"}, "notes_on_the_results": {"notes": ["In the vibration at 854 cm⁻¹, with the largest move of an atom taken as 0.1 Å, the first-order changes of length include +0.04 to +0.11 Å for Se–O (1.70 to 1.73 Å long, and changing most at 1.70) and −0.08 to −0.02 Å for Mg–O (2.03 to 2.12 Å long, and changing most at 2.03).", "For the three strongest lines, the sites with at least 15% of the kinetic energy are: O2 (85%) in the Ag line at 854 cm⁻¹; O1 (77%) and Se (16%) in the Ag line at 690 cm⁻¹; Se (53%) and O1 (30%) in the Ag line at 146 cm⁻¹. An element's sites are numbered in the structure's order.", "A separate calculation of its harmonic spectrum, by frozen waves, found no imaginary mode at its own wavevectors."]}, "run_times": {"this_property": ["r²SCAN DFPT Γ-point phonons, permittivity and Born charges with their ground state (32 atoms, 36 k-points, further k-points of its own for the field's response): 78 s on 16 vCPUs (AMD EPYC).", "r²SCAN DFPT Raman tensors and χ⁽²⁾ with their ground state (32 atoms, 18 k-points, 24-point k-mesh for the density and further k-points of its own for the field's response): 22 s on 16 vCPUs (AMD EPYC).", "Together these used 27 vCPU-minutes."]}}